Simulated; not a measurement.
{"property": "how strain changes a point defect's energies", "host": "rock-salt MgO", "formula": "MgO", "defect": "Ga on a site of Mg paired with a vacancy of Mg", "symbol": "Ga_Mg–v_Mg", "method": "Plane-wave PAW DFT, in a supercell of 160 sites with one k-point away from Γ, Gaussian smearing of 0.01 eV and no symmetry, at 0 K and without vibrations, dispersion or spin–orbit coupling. Each charge starts from its own lowest site, structure and spin, which a search of many sites, rebonded shapes and random moves had found in r²SCAN and HSE06, without strain and with an older build. HSE06 relaxed the atoms to 0.005 eV/Å without strain, and to 0.01 at each strain of the series. DD-r²SCAN, r²SCAN and HSEsol each moved the atoms again, without strain. Each method has its own lattice and elastic constants, and its cutoff's middle is 510 eV in HSE06, 570 eV in DD-r²SCAN, 570 eV in r²SCAN and 570 eV in HSEsol. DD-r²SCAN is a dielectric-dependent global hybrid on r²SCAN, whose 33.3% of exact exchange is the inverse of r²SCAN's optical permittivity. G₀W₀ gives only the slope of the host's gap, on r²SCAN's orbitals and lattice and among 6×6×6 k-points. Each relaxed cell was searched for lower electronic states, with an open shell's net spin held. A strained one starts from the unstrained structure and magnetic order, so another form may come lower under strain. Dipoles come from the stress less the perfect supercell's, averaged over the defect's own symmetry. Charged formation energies have Kumagai and Oba's correction, with r²SCAN's static permittivity and its slope in the strain. Their dipoles take the band edge's own slope, in place of the program's estimated offset.", "known_error": "Against measurements, and as a share of their mean size, HSE06 missed the volumes of 12 dopants in Si, Ge, GaAs and diamond by 20% on average, the pressure shifts of 16 levels in Si, Ge, GaAs and InP by 19%, and the traceless dipoles of 6 defects in Si and diamond by 26%, with every clear sign right. Most of those levels' shifts are largely the band's own. No other host was checked, and so no oxide or nitride.", "definitions": "Strain and stress are positive in tension. The conventional cell's a lies along x and its b in the plane of x and y, and tensors are listed as xx, yy, zz, yz, xz and xy. The elastic dipole is minus the formation energy's slope in the strain, with the atoms' chemical potentials fixed. The relaxation volume is that energy's slope in the pressure, where 1 Å³ is 6.24 meV/GPa. It's the crystal's change of volume at a fixed number of sites. An atom's listed neighbours are only its nearest, and may leave out bonds that are over about a tenth longer. So these volumes and the series leave out the new site that a vacancy's atom may take elsewhere, which its formation volume and enthalpy would include. A charged defect's values depend on where its electrons go, and have the Fermi level tied to the valence band's top unless they name the conduction band. Where a strain splits either edge, dipoles and slopes take its mean, while the series takes the highest valence state and the lowest conduction one. Under biaxial strain the crystal is a film on the named plane with a free face, and under uniaxial stress a bar along the named direction with free sides, both by linear elasticity. Slopes are for the printed orientation under each equivalent plane or direction. The series takes at each sign the one that lowers the energy most, as if the defect could turn. Each charge is oriented and turned by itself, so the difference of two charges' printed slopes needn't be a level's.", "notes": ["By the search it can also take the charge -3 and +2, at which it wasn't strained.", "All the methods share a supercell and k-point that needn't have the host's symmetry. Where an unpaired electron has nearly equal orbitals to choose from, that can pick one or turn the dipole.", "r²SCAN has no value for the charge +1, since its spin was shared out differently.", "r²SCAN has no value for the charge 0, since its spin was shared out differently."], "host_crystal": {"space_group": "Fm-3m", "a_b_c_Å": {"HSE06": [4.202, 4.202, 4.202], "DD-r²SCAN": [4.166, 4.166, 4.166], "r²SCAN": [4.204, 4.204, 4.204], "HSEsol": [4.175, 4.175, 4.175]}, "volume_per_atom_Å3": {"HSE06": 9.27, "DD-r²SCAN": 9.04, "r²SCAN": 9.29, "HSEsol": 9.1}, "bulk_modulus_GPa": {"HSE06": 167, "DD-r²SCAN": 181, "r²SCAN": 167, "HSEsol": 173}, "elastic_constants_in_HSE06_GPa": {"C11": 306, "C12": 97, "C44": 155}, "band_gap_eV": {"HSE06": 6.55, "DD-r²SCAN": 8.94, "r²SCAN": 5.69, "HSEsol": 6.69}, "gap_under_pressure_meV_per_GPa": {"HSE06": 64.5, "DD-r²SCAN": 64.7, "r²SCAN": 61.2, "HSEsol": 63.3, "G₀W₀": 73.0}, "dipole_to_add_per_unit_charge_for_the_conduction_band_in_HSE06_eV": [10.8, 10.8, 10.8, 0.0, 0.0, 0.0]}, "states": [{"charge": 1, "net_spin_μB": 2, "structure_in_HSE06": {"point_group_within_0.04_Å": "mm2", "in_words": "One Ga has 6 O at 1.96 to 2.10 Å, and lies on a site of Mg, which in the perfect crystal has 6 neighbours at a mean 2.10 Å. A site of Mg, which in the perfect crystal has 6 neighbours at a mean 2.10 Å, is empty, with 6 O at 2.10 to 2.22 Å from its middle. The largest moments, in μB, are 0.75 on O and 0.75 on O.", "nearest_atoms_Å": ["Ga 0.00 1.02 1.02", "O 0.00 1.19 -0.93", "O 0.00 -0.94 1.19", "O 2.03 1.07 1.07", "O -2.03 1.07 1.07", "O 0.00 1.09 3.12", "O 2.10 -1.02 -1.02", "O -2.10 -1.02 -1.02", "O 0.00 3.13 1.09", "O 0.00 -1.02 -3.23", "O 0.00 -3.24 -1.02"]}, "Bader_charges_and_volumes_in_HSE06": "Ga +1.97 e and 7.1 Å³; the perfect host's Mg +1.74 e and 4.5 Å³; the perfect host's O -1.74 e and 14.1 Å³", "elastic_dipole_eV": {"HSE06": [-0.6, 1.7, 1.7, 0.6, 0.0, 0.0], "DD-r²SCAN": [-0.7, 2.2, 2.2, 0.6, 0.0, 0.0], "HSEsol": [-1.1, 1.2, 1.2, 0.6, 0.0, 0.0]}, "relaxation_volume_Å3": {"HSE06": 0.9, "DD-r²SCAN": 1.1, "HSEsol": 0.4}, "relaxation_volume_with_the_Fermi_level_at_the_conduction_band_Å3": {"HSE06": 11.2, "DD-r²SCAN": 11.5, "HSEsol": 10.6}, "slopes_of_the_formation_energy": {"meV_per_%_of_biaxial_strain": {"(0 0 1), (0 1 0)": {"HSE06": 0, "DD-r²SCAN": -1, "HSEsol": 6}, "(1 0 0)": {"HSE06": -38, "DD-r²SCAN": -49, "HSEsol": -32}}, "meV_per_%_of_strain_under_uniaxial_stress": {"[1 1 0], [1 -1 0], [1 0 -1], [1 0 1]": {"HSE06": 0, "DD-r²SCAN": -1, "HSEsol": 3}, "[0 1 1]": {"HSE06": -24, "DD-r²SCAN": -29, "HSEsol": -21}, "[0 1 -1]": {"HSE06": -12, "DD-r²SCAN": -16, "HSEsol": -9}}}}, {"charge": 0, "net_spin_μB": 1, "structure_in_HSE06": {"point_group_within_0.04_Å": "m", "in_words": "One Ga has 6 O at 1.95 to 2.13 Å, and lies on a site of Mg, which in the perfect crystal has 6 neighbours at a mean 2.10 Å. A site of Mg, which in the perfect crystal has 6 neighbours at a mean 2.10 Å, is empty, with 6 O at 2.10 to 2.23 Å from its middle. The largest moments, in μB, are 0.73 on O.", "nearest_atoms_Å": ["Ga 1.01 1.01 0.00", "O 1.20 -0.93 0.00", "O -0.94 1.21 0.00", "O 1.08 1.09 -2.03", "O 1.08 1.09 2.03", "O -3.11 -1.01 0.00", "O 1.10 3.13 0.00", "O 3.14 1.10 0.00", "O -1.03 -1.01 -2.23", "O -1.02 -1.01 2.23", "O -1.03 -3.24 0.00"]}, "Bader_charges_and_volumes_in_HSE06": "Ga +1.97 e and 7.1 Å³", "elastic_dipole_eV": {"HSE06": [-1.5, 0.3, 1.0, 0.0, 0.0, 1.3], "DD-r²SCAN": [-1.7, 0.5, 1.3, 0.0, 0.0, 1.2], "HSEsol": [-2.0, -0.1, 0.6, 0.0, 0.0, 1.4]}, "relaxation_volume_Å3": {"HSE06": -0.1, "DD-r²SCAN": 0.0, "HSEsol": -0.5}, "slopes_of_the_formation_energy": {"meV_per_%_of_biaxial_strain": {"(0 0 1)": {"HSE06": 19, "DD-r²SCAN": 20, "HSEsol": 25}, "(0 1 0)": {"HSE06": 7, "DD-r²SCAN": 7, "HSEsol": 13}, "(1 0 0)": {"HSE06": -23, "DD-r²SCAN": -27, "HSEsol": -17}}, "meV_per_%_of_strain_under_uniaxial_stress": {"[1 1 0]": {"HSE06": -5, "DD-r²SCAN": -3, "HSEsol": -3}, "[1 -1 0]": {"HSE06": 22, "DD-r²SCAN": 22, "HSEsol": 26}, "[1 0 -1], [1 0 1]": {"HSE06": 3, "DD-r²SCAN": 3, "HSEsol": 6}, "[0 1 1], [0 1 -1]": {"HSE06": -11, "DD-r²SCAN": -13, "HSEsol": -8}}}}, {"charge": -1, "net_spin_μB": 0, "structure_in_HSE06": {"point_group_within_0.1_Å": "mm2", "in_words": "One Ga has 6 O at 1.95 to 2.13 Å, and lies on a site of Mg, which in the perfect crystal has 6 neighbours at a mean 2.10 Å. A site of Mg, which in the perfect crystal has 6 neighbours at a mean 2.10 Å, is empty, with 6 O at 2.23 to 2.24 Å from its middle.", "nearest_atoms_Å": ["Ga 1.01 1.01 0.00", "O -0.93 1.21 0.00", "O 1.21 -0.93 0.00", "O 1.09 1.09 -2.03", "O 1.09 1.09 2.03", "O 1.10 3.14 0.00", "O 3.14 1.10 0.00", "O -3.25 -1.01 0.00", "O -1.01 -1.01 -2.24", "O -1.01 -1.01 2.24", "O -1.01 -3.25 0.00"]}, "Bader_charges_and_volumes_in_HSE06": "Ga +1.96 e and 7.1 Å³", "elastic_dipole_eV": {"HSE06": [0.3, 0.3, 1.3, 0.0, 0.0, 0.8], "DD-r²SCAN": [0.1, 0.1, 1.1, 0.0, 0.0, 0.8], "r²SCAN": [0.0, 0.0, 1.0, 0.0, 0.0, 0.8], "HSEsol": [0.0, 0.0, 1.1, 0.0, 0.0, 0.8]}, "relaxation_volume_Å3": {"HSE06": 0.6, "DD-r²SCAN": 0.4, "r²SCAN": 0.3, "HSEsol": 0.3}, "relaxation_volume_with_the_Fermi_level_at_the_conduction_band_Å3": {"HSE06": -9.7, "DD-r²SCAN": -10.0, "r²SCAN": -9.5, "HSEsol": -9.8}, "slopes_of_the_formation_energy": {"meV_per_%_of_biaxial_strain": {"(0 0 1)": {"HSE06": 2, "DD-r²SCAN": 5, "r²SCAN": 6, "HSEsol": 6}, "(0 1 0), (1 0 0)": {"HSE06": -15, "DD-r²SCAN": -12, "r²SCAN": -10, "HSEsol": -11}}, "meV_per_%_of_strain_under_uniaxial_stress": {"[1 1 0], [1 0 -1], [0 1 1], [1 0 1], [0 1 -1]": {"HSE06": -7, "DD-r²SCAN": -6, "r²SCAN": -5, "HSEsol": -5}, "[1 -1 0]": {"HSE06": 9, "DD-r²SCAN": 11, "r²SCAN": 11, "HSEsol": 11}}}}], "levels": [{"transition": "(+1/0)", "above_the_valence_band_eV": {"HSE06": 0.41, "DD-r²SCAN": 1.53, "HSEsol": 0.35}, "growth_of_its_distance_from_the_valence_band_meV_per_GPa": {"HSE06": -6, "DD-r²SCAN": -7, "HSEsol": -5}, "growth_of_its_distance_from_the_conduction_band_meV_per_GPa": {"HSE06": 71, "DD-r²SCAN": 71, "HSEsol": 69}}, {"transition": "(0/-1)", "above_the_valence_band_eV": {"HSE06": 0.73, "DD-r²SCAN": 1.85, "HSEsol": 0.68}, "growth_of_its_distance_from_the_valence_band_meV_per_GPa": {"HSE06": 4, "DD-r²SCAN": 2, "HSEsol": 5}, "growth_of_its_distance_from_the_conduction_band_meV_per_GPa": {"HSE06": 60, "DD-r²SCAN": 62, "HSEsol": 58}}], "agreement_of_the_methods": "Each of the defect's volumes and slopes has 3 to 4 methods. Of the 17 that aren't close to zero, they agree on every sign, and their range is a median 29% of the largest size. They agree on the order of the charges' volumes.", "series_in_HSE06": {"hydrostatic_pressure": {"volume_change_%": [-1.5, 0.0, 1.5], "pressure_GPa": [2.59, 0.0, -2.42], "band_gap_eV": [6.718, 6.554, 6.395], "charge_+1": {"change_in_formation_energy_meV": [10, 0, -16], "the_same_at_the_conduction_band_meV": [174, 0, -175], "mean_distance_from_Ga_to_its_6_nearest_O_Å": [2.024, 2.032, 2.039], "mean_distance_from_an_empty_site_of_Mg_to_its_neighbours_Å": [2.16, 2.175, 2.191]}, "charge_0": {"change_in_formation_energy_meV": [-4, 0, -2], "mean_distance_from_Ga_to_its_6_nearest_O_Å": [2.03, 2.037, 2.045], "mean_distance_from_an_empty_site_of_Mg_to_its_neighbours_Å": [2.189, 2.205, 2.221]}, "charge_-1": {"change_in_formation_energy_meV": [6, 0, -11], "mean_distance_from_Ga_to_its_6_nearest_O_Å": [2.029, 2.036, 2.044], "mean_distance_from_an_empty_site_of_Mg_to_its_neighbours_Å": [2.219, 2.235, 2.251]}, "(+1/0)_above_the_valence_band_eV": [0.398, 0.412, 0.426], "(0/-1)_above_the_valence_band_eV": [0.742, 0.732, 0.723]}, "biaxial_strain_on_(0 0 1)_unless_another_is_named": {"strain_%": [-2.0, -1.0, 0.0, 1.0, 2.0], "stress_GPa": [-7.76, -3.63, 0.0, 3.2, 6.02], "volume_change_per_unit_strain": 1.36, "band_gap_eV": [6.792, 6.671, 6.554, 6.392, 6.232], "rise_of_the_valence_top_beyond_its_mean_slope_meV": [51, 29, 0, 15, 28], "charge_+1": {"plane": ["(0 0 1)", "(0 0 1)", null, "(1 0 0)", "(1 0 0)"], "change_in_formation_energy_meV": [17, 21, 0, -26, -60], "the_same_at_the_conduction_band_meV": [255, 138, 0, -188, -383], "mean_distance_from_Ga_to_its_6_nearest_O_Å": [2.018, 2.025, 2.032, 2.039, 2.046], "mean_distance_from_an_empty_site_of_Mg_to_its_neighbours_Å": [2.147, 2.161, 2.175, 2.191, 2.206]}, "charge_0": {"plane": ["(0 0 1)", "(0 0 1)", null, "(1 0 0)", "(1 0 0)"], "change_in_formation_energy_meV": [-73, -27, 0, -29, -68], "mean_distance_from_Ga_to_its_6_nearest_O_Å": [2.022, 2.03, 2.037, 2.044, 2.051], "mean_distance_from_an_empty_site_of_Mg_to_its_neighbours_Å": [2.176, 2.191, 2.205, 2.22, 2.235]}, "charge_-1": {"plane": ["(0 0 1)", "(0 0 1)", null, "(0 1 0)", "(0 1 0)"], "change_in_formation_energy_meV": [-92, -40, 0, -37, -90], "mean_distance_from_Ga_to_its_6_nearest_O_Å": [2.022, 2.029, 2.036, 2.043, 2.051], "mean_distance_from_an_empty_site_of_Mg_to_its_neighbours_Å": [2.207, 2.221, 2.235, 2.249, 2.263]}, "(+1/0)_above_the_valence_band_eV": [0.321, 0.364, 0.412, 0.409, 0.404], "(0/-1)_above_the_valence_band_eV": [0.713, 0.719, 0.732, 0.724, 0.711]}, "uniaxial_stress_along_[1 1 0]_unless_another_is_named": {"strain_%": [-1.0, 0.0, 1.0], "stress_GPa": [-3.36, 0.0, 3.15], "volume_change_per_unit_strain": 0.65, "band_gap_eV": [6.59, 6.554, 6.438], "rise_of_the_valence_top_beyond_its_mean_slope_meV": [33, 0, 45], "charge_+1": {"direction": ["[1 1 0]", null, "[0 1 1]"], "change_in_formation_energy_meV": [23, 0, 19], "the_same_at_the_conduction_band_meV": [58, 0, -98], "mean_distance_from_Ga_to_its_6_nearest_O_Å": [2.028, 2.032, 2.034], "mean_distance_from_an_empty_site_of_Mg_to_its_neighbours_Å": [2.169, 2.175, 2.184]}, "charge_0": {"direction": ["[1 -1 0]", null, "[0 1 1]"], "change_in_formation_energy_meV": [-30, 0, -14], "mean_distance_from_Ga_to_its_6_nearest_O_Å": [2.032, 2.037, 2.04], "mean_distance_from_an_empty_site_of_Mg_to_its_neighbours_Å": [2.199, 2.205, 2.212]}, "charge_-1": {"direction": ["[1 -1 0]", null, "[1 1 0]"], "change_in_formation_energy_meV": [-45, 0, -56], "mean_distance_from_Ga_to_its_6_nearest_O_Å": [2.032, 2.036, 2.039], "mean_distance_from_an_empty_site_of_Mg_to_its_neighbours_Å": [2.229, 2.235, 2.243]}, "(+1/0)_above_the_valence_band_eV": [0.36, 0.412, 0.379], "(0/-1)_above_the_valence_band_eV": [0.716, 0.732, 0.69]}}, "run_times": ["HSE06 relaxation and search for lower states of the perfect supercell, in the DFT code (160 atoms): 27 s on one H100.", "HSE06 relaxation and search for lower states, in the DFT code, 3 runs (159 atoms): 25 to 43 s each on one H100.", "HSE06 relaxations and searches for lower states under strain of the perfect supercell, in the DFT code, 2 runs (160 atoms): 40 to 42 s each on one H100.", "HSE06 relaxations and searches for lower states under strain of the perfect supercell, in the DFT code, 5 runs (160 atoms): 38 to 85 s each on one H200.", "HSE06 relaxations and searches for lower states under strain, in the DFT code, 3 runs (159 atoms): 150 to 200 s each on one H100.", "DD-r²SCAN relaxation and search for lower states of the perfect supercell, in the DFT code (160 atoms): 33 s on one H200.", "DD-r²SCAN relaxation and search for lower states, in the DFT code, 3 runs (159 atoms): 35 to 54 s each on one H100.", "r²SCAN relaxation and search for lower states of the perfect supercell, in the DFT code (160 atoms): 104 s on 8 vCPUs (AMD EPYC).", "r²SCAN relaxation and search for lower states, in the DFT code, 3 runs (159 atoms): 141 to 1,028 s each on 8 vCPUs (AMD EPYC 9755).", "HSEsol relaxation and search for lower states of the perfect supercell, in the DFT code (160 atoms): 41 s on one H200.", "HSEsol relaxation and search for lower states, in the DFT code, 3 runs (159 atoms): 36 to 46 s each on one H100."]}